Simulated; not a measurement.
{"material": "R-3m CaGa₂As₂(10-14) on P4mm BaTiO₃(100)", "family": "junctions of semiconductors and insulators", "design": {"substrate": "BaTiO3", "film": "CaGa2As2", "fit": 1}, "method": "One abrupt interface between two stoichiometric slabs in vacuum, at 0 K, with the film strained to the substrate. Indices are on the axes of each space group's standard setting. Each crystal was relaxed beforehand in r²SCAN+rVV10 in VASP. The learned potential PET-MAD ranked its faces and endings, and with D3 chose the arrangement, and but for magnetic metals and some other magnets set the film's thinning and inner displacements and each slab's far face, which DFT holds as they are. r²SCAN+rVV10 in our DFT code (PAW, 480 eV, dipole correction) relaxed up to 6 Å on each side of the interface, and the same atoms of each slab alone, for up to three pairs of endings. The values are those of the pair with the highest work of separation less the cost of its two cuts, which is the potential's less what the bare slabs gain in DFT. Band edges are those of the unstrained bulk crystals in HSE06, plus any spin–orbit shift from r²SCAN in VASP, lined up by the atoms' potentials in each slab's middle, and followed to the interface along any field there.", "check_against_measurements": {"summary": "The valence offsets were compared with published measurements on 103 pairs, whatever face was measured, and the conduction offsets on 40, many of them derived from measured gaps. They were 0.91 and 0.93 eV off (root mean square). Half of the valence offsets were within 0.38 eV, but 19 missed by over 1 eV, and the worst by 3.9 eV. Sorted afterwards, those with a face that is said to be made neutral by a partly filled plane, or with a warning of a field, did no better than predicting no change, and those with a gap of over 6 eV were about 1.2 eV off. The work and the dipole are unchecked. About a fifth of the library was added after this comparison: most of its magnets, ordered alloys and semimetals, every crystal of over 24 atoms, and those with Pr, Nd or a noble gas.", "properties": {"valence offset": {"bar": "missed, with a mean error in a change of 0.92 eV, against a bar of 0.35 and 1.76 for predicting no change", "least_change_taken_as_resolved": "0.95 eV"}, "conduction offset": {"bar": "missed, with a mean error in a change of 0.70 eV, against a bar of 0.35 and 1.42 for predicting no change", "least_change_taken_as_resolved": "0.95 eV"}}}, "known_limit": "Our DFT code often warns that a k-mesh, which is shifted off Γ, lacks the crystal's symmetry. For 107 bulk crystals with that warning, the HSE06 gaps were within 0.1 eV of VASP's. Its effect on the slabs is untested.", "warnings": ["Nothing tests how far the two crystals would react in time, or whether this interface could be grown. Other faces, endings or oxygen contents can give very different values."], "caution": "Some of these results are doubtful; see the notes after them.", "substrate": {"formula": "BaTiO3", "space_group": "P4mm", "lattice_lengths_A": [3.976, 3.976, 4.038], "face": "(100)", "cells_in_the_ending": 1, "outer_planes_before_relaxing": "TiO₂, BaO at 2.0 Å", "on_the_relaxed_bare_face": "each element's outermost atom lies at a depth of 0.0 Å for O, 0.1 Å for Ti and 1.9 Å for Ba", "hse06_gap_eV": 3.28, "r2scan_rvv10_gap_without_spin_orbit_coupling_eV": 2.21, "spin_orbit_coupling_included": true, "bare_ionisation_energy_eV": 7.46, "bare_electron_affinity_eV": 4.17}, "film": {"formula": "CaGa2As2", "space_group": "R-3m", "lattice_lengths_A": [3.976, 3.976, 24.89], "face": "(10-14)", "cells_in_the_ending": 1, "outer_planes_before_relaxing": "Ga, CaAs₂ at 0.6 Å, Ga at 1.2 Å", "on_the_relaxed_bare_face": "each element's outermost atom lies at a depth of 0.0 Å for As, 0.0 Å for Ga and 0.1 Å for Ca", "note": "The lattice lengths are the unstrained crystal's, and the bare levels the strained film's.", "hse06_gap_eV": 0.4, "r2scan_rvv10_gap_without_spin_orbit_coupling_eV": 0.18, "spin_orbit_coupling_included": true, "bare_ionisation_energy_eV": 3.31, "bare_electron_affinity_eV": 2.9}, "fit": "2 cells of CaGa₂As₂(10-14) on 5 of BaTiO₃(100), with [1-210] along [001], in 80.3 Å² and 205 atoms; the film is strained by +4.8% and +1.6% in the plane and −0.9% along its normal", "values": {"valence_offset_eV": 3.98, "conduction_offset_eV": 1.1, "work_of_separation_J_per_m2": 1.24, "shortest_distance_across_A": 2.14, "interface_dipole_eV": -0.17, "alignment": "a broken gap (type III), with the lower conduction edge in BaTiO₃ and the higher valence edge in CaGa₂As₂"}, "standard_errors": {"valence_offset_eV": 0.2, "conduction_offset_eV": 0.2, "interface_dipole_eV": 0.2}, "definitions": {"valence_offset_eV": "The film's valence edge less the substrate's.", "conduction_offset_eV": "The film's conduction edge less the substrate's.", "work_of_separation_J_per_m2": "The energy to part the interface into two relaxed slabs, with the film still strained.", "shortest_distance_across_A": "The shortest distance between an atom of the substrate and one of the film.", "interface_dipole_eV": "How far joining raises the film's levels against the substrate's, from where a common vacuum level puts them.", "standard_errors": "Rough allowances for tied endings, a field in a slab, charge in r²SCAN's bands or a semimetal's gap on the k-mesh. They aren't statistical, and leave out the method's own error."}, "search": ["the learned potential PET-MAD, with D3's dispersion, relaxed 32 placings of 2 pairs of endings, and has a work of separation of 1.33 J/m² for this one", "BaTiO₃ ends, before relaxing and in one cell of its face, in TiO₂, BaO at 2.0 Å", "CaGa₂As₂ ends, before relaxing and in one cell of its face, in Ga, CaAs₂ at 0.6 Å, Ga at 1.2 Å"], "other_endings": ["in the same DFT with BaTiO₃ ending in BaO, TiO₂ at 2.0 Å, which ranks 0.52 J/m² behind: valence offset +3.53 eV, conduction offset +0.65 eV, dipole +3.01 eV and work of separation 0.72 J/m², with a bare ionisation energy of 3.83 eV for BaTiO₃ and Ga–O nearest across (its joined cell's furthest atom, of Ca, moved 0.61 Å; less sure, for charge in r²SCAN's own bands)"], "bonding": "shortest distance across 2.14 Å (Ga–O, the film's atom first); contacts within 1.17 times their covalent radii and 0.7 Å of both atoms' shortest: Ga–O 2.5 per nm² at 2.14–2.16 Å, Ca–O 8.7 per nm² at 2.34–2.67 Å, As–Ti 5.0 per nm² at 2.73–3.17 Å", "structure": {"cell_A": [[0.0, 4.038, 0.0], [-19.881, 0.0, 0.0], [0.0, 0.0, 56.0]], "symbols": "Ba O Ti O O Ba O Ti O O Ba O Ti O O Ba O Ti O O Ba O Ti O O Ba O Ti O O Ba O Ti O O Ba O Ti O O Ba O Ti O O Ba O Ti O O Ba O Ti O O Ba O Ti O O Ba O Ti O O Ba O Ti O O Ba O Ti O O Ba O Ti O O Ba O Ti O O Ba O Ti O O Ba O Ti O O Ba O Ti O O Ba O Ti O O Ba O Ti O O Ba O Ti O O Ba O Ti O O Ba O Ti O O Ga As Ca As Ga Ga As Ca As Ga Ga As Ca As Ga Ga As Ca As Ga Ga As Ca As Ga Ga As Ca As Ga Ga As Ca As Ga Ga As Ca As Ga Ga As Ca As Ga Ga As Ca As Ga Ga As Ca As Ga Ga As Ca As Ga Ga As Ca As Ga Ga As Ca As Ga Ga As Ca As Ga Ga As Ca As Ga", "substrate_atoms": 125, "positions_from_the_learned_potential_A": [[-15.9, 0.02, 7.33], [-13.92, 1.97, 7.28], [-13.9, 2.07, 9.18], [-13.92, 3.97, 9.19], [-15.91, 1.98, 9.19], [-15.9, 0.01, 11.23], [-13.92, 1.97, 11.22], [-13.92, 2.09, 13.19], [-13.92, 3.95, 13.19], [-15.9, 1.97, 13.19], [-15.9, 0.01, 15.18], [-13.92, 1.97, 15.18], [-13.92, 2.09, 17.17], [-13.92, 3.95, 17.17], [-15.9, 1.97, 17.17], [-15.9, 0.01, 19.16], [-13.92, 1.97, 19.16], [-13.96, 2.07, 21.11], [-13.89, 3.94, 21.16], [-15.86, 1.97, 21.13], [-15.92, 4.04, 23.1], [-13.9, 1.96, 23.15], [-14.19, 2.06, 25.1], [-13.9, 3.94, 25.16], [-15.96, 1.98, 24.99], [-11.92, 0.02, 7.33], [-9.95, 1.97, 7.28], [-9.92, 2.07, 9.18], [-9.94, 3.97, 9.19], [-11.94, 1.98, 9.19], [-11.92, 0.01, 11.23], [-9.94, 1.97, 11.22], [-9.94, 2.09, 13.19], [-9.94, 3.95, 13.19], [-11.93, 1.97, 13.19], [-11.93, 0.01, 15.18], [-9.94, 1.97, 15.18], [-9.94, 2.09, 17.17], [-9.94, 3.95, 17.17], [-11.93, 1.97, 17.17], [-11.93, 0.01, 19.16], [-9.94, 1.97, 19.16], [-9.97, 2.08, 21.09], [-9.92, 3.94, 21.2], [-11.87, 1.96, 21.19], [-11.99, 4.02, 23.15], [-9.95, 1.98, 23.32], [-10.07, 1.98, 25.18], [-9.85, 4.0, 25.43], [-11.91, 1.96, 25.29], [-7.94, 0.02, 7.33], [-5.97, 1.97, 7.28], [-5.95, 2.07, 9.18], [-5.97, 3.97, 9.19], [-7.96, 1.98, 9.19], [-7.95, 0.01, 11.23], [-5.97, 1.97, 11.22], [-5.96, 2.09, 13.19], [-5.96, 3.95, 13.19], [-7.95, 1.97, 13.19], [-7.95, 0.01, 15.18], [-5.96, 1.97, 15.18], [-5.96, 2.09, 17.17], [-5.96, 3.95, 17.17], [-7.95, 1.97, 17.17], [-7.95, 0.01, 19.16], [-5.96, 1.97, 19.16], [-6.02, 2.08, 21.14], [-5.97, 3.94, 21.18], [-7.94, 1.96, 21.21], [-7.96, 4.03, 23.23], [-5.9, 1.96, 23.2], [-6.07, 2.06, 25.18], [-5.75, 3.93, 25.19], [-7.84, 1.99, 25.21], [-3.97, 0.02, 7.33], [-2.0, 1.97, 7.28], [-1.97, 2.07, 9.18], [-1.99, 3.97, 9.19], [-3.98, 1.98, 9.19], [-3.97, 0.01, 11.23], [-1.99, 1.97, 11.22], [-1.99, 2.09, 13.19], [-1.99, 3.95, 13.19], [-3.98, 1.97, 13.19], [-3.98, 0.01, 15.18], [-1.99, 1.97, 15.18], [-1.99, 2.09, 17.17], [-1.99, 3.95, 17.17], [-3.98, 1.97, 17.17], [-3.98, 0.01, 19.16], [-1.99, 1.97, 19.16], [-2.05, 2.08, 21.07], [-1.98, 3.95, 21.12], [-3.95, 1.97, 21.14], [-3.99, 0.0, 23.11], [-2.0, 1.98, 23.1], [-1.84, 2.09, 24.96], [-1.9, 3.93, 25.16], [-3.68, 1.93, 25.34], [-19.87, 0.02, 7.33], [-17.9, 1.97, 7.28], [-17.88, 2.07, 9.18], [-17.89, 3.97, 9.19], [-0.01, 1.98, 9.19], [-19.88, 0.01, 11.23], [-17.9, 1.97, 11.22], [-17.89, 2.09, 13.19], [-17.89, 3.95, 13.19], [0.0, 1.97, 13.19], [0.0, 0.01, 15.18], [-17.89, 1.97, 15.18], [-17.89, 2.09, 17.17], [-17.89, 3.95, 17.17], [0.0, 1.97, 17.17], [0.0, 0.01, 19.16], [-17.89, 1.97, 19.16], [-17.93, 2.07, 21.05], [-17.87, 3.96, 21.13], [-19.84, 1.98, 21.12], [-0.0, 4.03, 23.03], [-17.84, 1.99, 23.1], [-17.99, 2.05, 24.95], [-17.98, 3.96, 25.24], [-19.81, 1.95, 24.78], [-18.66, 2.0, 48.71], [-17.16, 4.01, 48.72], [-14.78, 2.0, 48.57], [-2.63, 4.01, 48.6], [-1.23, 2.0, 48.11], [-16.88, 4.01, 46.16], [-15.39, 1.99, 45.69], [-13.0, 4.01, 45.65], [-0.7, 1.99, 45.57], [-19.1, 4.01, 45.07], [-15.12, 2.0, 43.19], [-13.62, 4.01, 42.72], [-1.32, 1.98, 42.64], [-18.84, 3.99, 42.57], [-17.35, 1.96, 42.09], [-13.37, 4.02, 40.21], [-1.94, 1.99, 39.73], [-19.46, 4.0, 39.66], [-17.1, 1.97, 39.58], [-15.6, 3.98, 39.1], [-1.69, 2.0, 37.22], [-0.19, 4.01, 36.74], [-17.71, 1.98, 36.67], [-15.35, 3.99, 36.6], [-13.85, 1.96, 36.12], [-19.82, 4.02, 34.24], [-18.32, 1.99, 33.76], [-15.96, 4.0, 33.69], [-13.6, 1.97, 33.61], [-2.16, 3.98, 33.13], [-18.03, 1.97, 31.21], [-16.51, 3.99, 30.78], [-14.14, 1.97, 30.63], [-1.87, 3.98, 30.59], [-0.37, 1.97, 30.05], [-16.07, 3.98, 28.22], [-14.57, 1.96, 27.8], [-3.77, 3.99, 26.55], [-0.04, 1.97, 27.58], [-18.42, 3.99, 27.33], [-8.72, 2.0, 48.71], [-7.22, 4.01, 48.72], [-4.84, 2.0, 48.57], [-12.57, 4.01, 48.6], [-11.17, 2.0, 48.11], [-6.94, 4.01, 46.16], [-5.45, 1.99, 45.69], [-3.06, 4.01, 45.65], [-10.64, 1.99, 45.57], [-9.16, 4.01, 45.07], [-5.18, 2.0, 43.19], [-3.68, 4.01, 42.72], [-11.26, 1.98, 42.64], [-8.9, 3.99, 42.57], [-7.41, 1.96, 42.09], [-3.43, 4.02, 40.21], [-11.88, 1.99, 39.73], [-9.52, 4.0, 39.66], [-7.15, 1.97, 39.58], [-5.66, 3.98, 39.1], [-11.63, 2.0, 37.22], [-10.13, 4.01, 36.74], [-7.77, 1.98, 36.67], [-5.41, 3.99, 36.6], [-3.91, 1.96, 36.12], [-9.88, 4.02, 34.24], [-8.38, 1.99, 33.76], [-6.02, 4.0, 33.69], [-3.66, 1.97, 33.61], [-12.1, 3.98, 33.13], [-8.13, 1.97, 31.32], [-6.71, 3.99, 30.83], [-4.17, 1.97, 30.57], [-11.85, 3.98, 30.68], [-10.39, 1.97, 30.37], [-6.76, 3.99, 28.36], [-5.44, 1.96, 27.88], [-12.35, 4.02, 26.91], [-10.32, 1.99, 27.94], [-8.98, 4.0, 27.35]], "relaxed_positions_A": [[-15.9, 0.02, 7.33], [-13.92, 1.97, 7.28], [-13.9, 2.07, 9.18], [-13.92, 3.97, 9.19], [-15.91, 1.98, 9.19], [-15.9, 0.01, 11.23], [-13.92, 1.97, 11.22], [-13.92, 2.09, 13.19], [-13.92, 3.95, 13.19], [-15.9, 1.97, 13.19], [-15.9, 0.01, 15.18], [-13.92, 1.97, 15.18], [-13.92, 2.09, 17.17], [-13.92, 3.95, 17.17], [-15.9, 1.97, 17.17], [-15.9, 0.01, 19.16], [-13.92, 1.97, 19.16], [-13.9, 2.08, 21.13], [-13.91, 3.95, 21.16], [-15.91, 1.97, 21.12], [-15.91, 4.04, 23.11], [-13.93, 1.96, 23.15], [-14.17, 2.08, 25.11], [-13.89, 3.93, 25.18], [-15.98, 1.98, 25.0], [-11.92, 0.02, 7.33], [-9.95, 1.97, 7.28], [-9.92, 2.07, 9.18], [-9.94, 3.97, 9.19], [-11.94, 1.98, 9.19], [-11.92, 0.01, 11.23], [-9.94, 1.97, 11.22], [-9.94, 2.09, 13.19], [-9.94, 3.95, 13.19], [-11.93, 1.97, 13.19], [-11.93, 0.01, 15.18], [-9.94, 1.97, 15.18], [-9.94, 2.09, 17.17], [-9.94, 3.95, 17.17], [-11.93, 1.97, 17.17], [-11.93, 0.01, 19.16], [-9.94, 1.97, 19.16], [-9.92, 2.08, 21.1], [-9.95, 3.94, 21.21], [-11.93, 1.96, 21.18], [-11.99, 4.03, 23.16], [-9.97, 1.98, 23.32], [-10.06, 2.0, 25.17], [-9.89, 3.98, 25.42], [-11.93, 1.96, 25.28], [-7.94, 0.02, 7.33], [-5.97, 1.97, 7.28], [-5.95, 2.07, 9.18], [-5.97, 3.97, 9.19], [-7.96, 1.98, 9.19], [-7.95, 0.01, 11.23], [-5.97, 1.97, 11.22], [-5.96, 2.09, 13.19], [-5.96, 3.95, 13.19], [-7.95, 1.97, 13.19], [-7.95, 0.01, 15.18], [-5.96, 1.97, 15.18], [-5.96, 2.09, 17.17], [-5.96, 3.95, 17.17], [-7.95, 1.97, 17.17], [-7.95, 0.01, 19.16], [-5.96, 1.97, 19.16], [-5.95, 2.08, 21.15], [-5.99, 3.94, 21.18], [-7.99, 1.95, 21.21], [-7.95, 4.03, 23.24], [-5.92, 1.95, 23.22], [-6.08, 2.07, 25.19], [-5.77, 3.92, 25.21], [-7.88, 1.98, 25.22], [-3.97, 0.02, 7.33], [-2.0, 1.97, 7.28], [-1.97, 2.07, 9.18], [-1.99, 3.97, 9.19], [-3.98, 1.98, 9.19], [-3.97, 0.01, 11.23], [-1.99, 1.97, 11.22], [-1.99, 2.09, 13.19], [-1.99, 3.95, 13.19], [-3.98, 1.97, 13.19], [-3.98, 0.01, 15.18], [-1.99, 1.97, 15.18], [-1.99, 2.09, 17.17], [-1.99, 3.95, 17.17], [-3.98, 1.97, 17.17], [-3.98, 0.01, 19.16], [-1.99, 1.97, 19.16], [-1.97, 2.09, 21.08], [-2.0, 3.95, 21.13], [-4.01, 1.97, 21.15], [-3.98, 0.0, 23.13], [-2.01, 1.97, 23.1], [-1.84, 2.08, 24.97], [-1.91, 3.92, 25.15], [-3.69, 1.93, 25.33], [-19.87, 0.02, 7.33], [-17.9, 1.97, 7.28], [-17.88, 2.07, 9.18], [-17.89, 3.97, 9.19], [-0.01, 1.98, 9.19], [-19.88, 0.01, 11.23], [-17.9, 1.97, 11.22], [-17.89, 2.09, 13.19], [-17.89, 3.95, 13.19], [0.0, 1.97, 13.19], [0.0, 0.01, 15.18], [-17.89, 1.97, 15.18], [-17.89, 2.09, 17.17], [-17.89, 3.95, 17.17], [0.0, 1.97, 17.17], [0.0, 0.01, 19.16], [-17.89, 1.97, 19.16], [-17.86, 2.08, 21.07], [-17.89, 3.96, 21.13], [-19.9, 1.98, 21.12], [0.01, 4.04, 23.05], [-17.85, 1.99, 23.11], [-17.97, 2.06, 24.95], [-17.99, 3.95, 25.26], [-19.81, 1.94, 24.8], [-18.69, 1.98, 48.74], [-17.19, 4.0, 48.75], [-14.81, 1.98, 48.6], [-2.66, 4.0, 48.63], [-1.26, 1.98, 48.14], [-16.91, 3.99, 46.19], [-15.41, 1.97, 45.72], [-13.03, 3.99, 45.67], [-0.73, 1.97, 45.6], [-19.13, 3.99, 45.1], [-15.15, 1.98, 43.22], [-13.65, 4.0, 42.74], [-1.35, 1.96, 42.67], [-18.87, 3.97, 42.6], [-17.38, 1.94, 42.12], [-13.4, 4.0, 40.24], [-1.97, 1.98, 39.76], [-19.48, 3.98, 39.68], [-17.12, 1.95, 39.61], [-15.63, 3.96, 39.13], [-1.71, 1.98, 37.25], [-0.22, 4.0, 36.77], [-17.74, 1.96, 36.7], [-15.38, 3.97, 36.63], [-13.88, 1.94, 36.15], [-19.85, 4.0, 34.27], [-18.35, 1.98, 33.79], [-15.99, 3.98, 33.71], [-13.63, 1.95, 33.64], [-2.19, 3.96, 33.16], [-18.04, 1.96, 31.24], [-16.53, 3.97, 30.77], [-14.16, 1.95, 30.67], [-1.88, 3.97, 30.62], [-0.4, 1.95, 30.1], [-16.09, 3.97, 28.22], [-14.58, 1.95, 27.81], [-3.77, 3.99, 26.57], [-0.08, 1.96, 27.61], [-18.47, 3.98, 27.34], [-8.75, 1.98, 48.74], [-7.25, 4.0, 48.75], [-4.87, 1.98, 48.6], [-12.6, 4.0, 48.63], [-11.2, 1.98, 48.14], [-6.97, 3.99, 46.19], [-5.47, 1.97, 45.72], [-3.09, 3.99, 45.67], [-10.67, 1.97, 45.6], [-9.19, 3.99, 45.1], [-5.21, 1.98, 43.22], [-3.71, 4.0, 42.74], [-11.29, 1.96, 42.67], [-8.93, 3.97, 42.6], [-7.44, 1.94, 42.12], [-3.46, 4.0, 40.24], [-11.91, 1.98, 39.76], [-9.54, 3.98, 39.68], [-7.18, 1.95, 39.61], [-5.69, 3.96, 39.13], [-11.65, 1.98, 37.25], [-10.16, 4.0, 36.77], [-7.8, 1.96, 36.7], [-5.44, 3.97, 36.63], [-3.94, 1.94, 36.15], [-9.91, 4.0, 34.27], [-8.41, 1.98, 33.79], [-6.05, 3.98, 33.71], [-3.69, 1.95, 33.64], [-12.13, 3.96, 33.16], [-8.14, 1.96, 31.34], [-6.73, 3.97, 30.85], [-4.18, 1.95, 30.6], [-11.87, 3.97, 30.71], [-10.42, 1.95, 30.41], [-6.76, 3.97, 28.39], [-5.46, 1.95, 27.88], [-12.33, 4.02, 26.92], [-10.3, 1.97, 27.95], [-8.98, 3.99, 27.38]], "largest_force_eV_per_A": 0.062}, "notes_on_the_results": {"warnings": ["The slab of BaTiO₃ carries a field, by which its levels are put 0.23 eV lower at the interface than in its middle. The values are less sure for that.", "The slab of CaGa₂As₂ carries a field, by which its levels are put 0.16 eV higher at the interface than in its middle. The values are less sure for that.", "In the slab of CaGa₂As₂, the elements' potentials have shifted from the bulk's by amounts that differ by 0.31 eV, and their mean places its edges.", "In r²SCAN's narrower gaps the two crystals' bands overlap, so charge that passes between them may make the offsets too small.", "The joined cell has rearranged, moving an atom of Ca in CaGa₂As₂ by 1.7 Å, and another search could end elsewhere.", "The crystals have begun to react or mix, and the values include that. These atoms have lost at least half of their shortest bonds to their own crystal, and are bonded to the other: 1 Ca of CaGa₂As₂ (from As to O)."]}, "run_times": ["structure search with the learned potential PET-MAD and D3 (205 atoms): 469 s on 16 vCPUs (Intel Xeon).", "r²SCAN+rVV10 potentials and edges of a bulk crystal in our DFT code, 2 runs (5 atoms): 6 to 7 s each on 16 vCPUs (AMD EPYC, Intel Xeon).", "HSE06 band edges of a bulk crystal in our DFT code, 2 runs (5 atoms): 14 to 18 s each on 16 vCPUs (AMD EPYC, Intel Xeon).", "r²SCAN+rVV10 relaxation of a slab in our DFT code, 5 runs (80 to 205 atoms): 107 to 2,008 s each on 16 vCPUs (AMD EPYC, Intel Xeon).", "r²SCAN+rVV10 single point of a slab in our DFT code, 2 runs (205 atoms): 340 to 354 s each on 60 vCPUs (AMD EPYC, Intel Xeon).", "r²SCAN+rVV10 single point of a slab in our DFT code, 3 runs (80 to 125 atoms): 111 to 124 s each on 16 vCPUs (AMD EPYC)."]}